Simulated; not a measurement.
{"property": "how strain changes a point defect's energies", "host": "polar Hf0.5Zr0.5O2 with its cations ordered", "formula": "HfZrO4", "defect": "N on a site of O paired with a vacancy of O", "symbol": "N_O–v_O", "method": "Plane-wave PAW DFT, in a supercell of 144 sites with one k-point away from Γ, Gaussian smearing of 0.01 eV and no symmetry, at 0 K and without vibrations, dispersion or spin–orbit coupling. Each charge starts from its own lowest site, structure and spin, which a search of many sites, rebonded shapes and random moves had found in r²SCAN and HSE06, without strain and with an older build. HSE06 relaxed the atoms to 0.005 eV/Å without strain, and to 0.01 at each strain of the series. DD-r²SCAN and r²SCAN each moved the atoms again, without strain. Each method has its own lattice and elastic constants, and its cutoff's middle is 510 eV in HSE06, 570 eV in DD-r²SCAN and 570 eV in r²SCAN. DD-r²SCAN is a dielectric-dependent global hybrid on r²SCAN, whose 20.5% of exact exchange is the inverse of r²SCAN's optical permittivity. Each relaxed cell was searched for lower electronic states, with an open shell's net spin held. A strained one starts from the unstrained structure and magnetic order, so another form may come lower under strain. Dipoles come from the stress less the perfect supercell's, averaged over the defect's own symmetry. Charged formation energies have Kumagai and Oba's correction, with r²SCAN's static permittivity and its slope in the strain. Their dipoles take the band edge's own slope, in place of the program's estimated offset.", "known_error": "Against measurements, and as a share of their mean size, HSE06 missed the volumes of 12 dopants in Si, Ge, GaAs and diamond by 20% on average, the pressure shifts of 16 levels in Si, Ge, GaAs and InP by 19%, and the traceless dipoles of 6 defects in Si and diamond by 26%, with every clear sign right. Most of those levels' shifts are largely the band's own. No other host was checked, and so no oxide or nitride.", "definitions": "Strain and stress are positive in tension. The conventional cell's a lies along x and its b in the plane of x and y, and tensors are listed as xx, yy, zz, yz, xz and xy. The elastic dipole is minus the formation energy's slope in the strain, with the atoms' chemical potentials fixed. The relaxation volume is that energy's slope in the pressure, where 1 Å³ is 6.24 meV/GPa. It's the crystal's change of volume at a fixed number of sites. An atom's listed neighbours are only its nearest, and may leave out bonds that are over about a tenth longer. So these volumes and the series leave out the new site that a vacancy's atom may take elsewhere, which its formation volume and enthalpy would include. A charged defect's values depend on where its electrons go, and have the Fermi level tied to the valence band's top unless they name the conduction band. Where a strain splits either edge, dipoles and slopes take its mean, while the series takes the highest valence state and the lowest conduction one. Under biaxial strain the crystal is a film on the named plane with a free face, and under uniaxial stress a bar along the named direction with free sides, both by linear elasticity. The values hold only for the printed form and its copies under the host's symmetry. Any form on an unlike site or along an unlike bond wasn't strained, though it can lie close in energy and have slopes of the other sign.", "notes": ["By the search it can also take the charge -3, -2, +3, +5 and +7, at which it wasn't strained.", "All the methods share a supercell and k-point that needn't have the host's symmetry. Where an unpaired electron has nearly equal orbitals to choose from, that can pick one or turn the dipole."], "host_crystal": {"space_group": "Pc", "a_b_c_Å": {"HSE06": [5.256, 5.046, 5.072], "DD-r²SCAN": [5.242, 5.034, 5.059], "r²SCAN": [5.265, 5.051, 5.078]}, "β_in_HSE06_degrees": 90.2, "volume_per_atom_Å3": {"HSE06": 11.21, "DD-r²SCAN": 11.13, "r²SCAN": 11.25}, "bulk_modulus_GPa": {"HSE06": 215, "DD-r²SCAN": 227, "r²SCAN": 214}, "elastic_constants_in_HSE06_GPa": {"C11": 370, "C12": 141, "C13": 105, "C22": 415, "C23": 132, "C25": 3, "C33": 406, "C35": 3, "C44": 95, "C46": -2, "C55": 88, "C66": 130}, "band_gap_eV": {"HSE06": 5.63, "DD-r²SCAN": 6.36, "r²SCAN": 4.47}, "gap_under_pressure_meV_per_GPa": {"HSE06": 10.9, "DD-r²SCAN": 13.5, "r²SCAN": 13.0}, "dipole_to_add_per_unit_charge_for_the_conduction_band_in_HSE06_eV": [-0.3, 3.6, 4.3, 0.0, 0.6, 0.0]}, "states": [{"charge": 1, "net_spin_μB": 0, "structure_in_HSE06": {"point_group_within_0.1_Å": "1", "in_words": "One N has 1 Hf at 2.06 Å, 2 Zr at 2.12 to 2.23 Å and 1 Hf at 2.26 Å, and lies 0.32 Å from a site of O, which in the perfect crystal has 4 neighbours at a mean 2.19 Å. A site of O, which in the perfect crystal has 3 neighbours at a mean 2.11 Å, is empty, with 2 Hf at 2.29 to 2.34 Å and 1 Zr at 2.36 Å from its middle.", "nearest_atoms_Å": ["N -0.31 -1.03 -0.27", "Hf -1.59 -0.08 1.04", "Zr 0.93 -0.10 -1.72", "Zr -1.69 -2.29 -1.48", "Hf 1.17 -2.25 0.94", "Hf 1.31 2.90 1.10"]}, "Bader_charges_and_volumes_in_HSE06": "N -1.79 e and 15.0 Å³; the perfect host's Hf +2.78 e and 9.7 Å³; the perfect host's O -1.38 e and 11.9 Å³; the perfect host's Zr +2.74 e and 9.8 Å³", "elastic_dipole_eV": {"HSE06": [-0.1, -0.1, 5.5, 2.0, -3.1, 3.7], "DD-r²SCAN": [0.2, 0.2, 6.2, 2.0, -3.1, 3.7], "r²SCAN": [0.3, 0.4, 5.8, 1.9, -3.2, 3.5]}, "relaxation_volume_Å3": {"HSE06": 1.4, "DD-r²SCAN": 1.7, "r²SCAN": 1.7}, "relaxation_volume_with_the_Fermi_level_at_the_conduction_band_Å3": {"HSE06": 3.2, "DD-r²SCAN": 3.8, "r²SCAN": 3.8}, "slopes_of_the_formation_energy": {"meV_per_%_of_biaxial_strain": {"(0 0 1)": {"HSE06": 33, "DD-r²SCAN": 33, "r²SCAN": 29}}, "meV_per_%_of_strain_under_uniaxial_stress": {"[1 0 0]": {"HSE06": 10, "DD-r²SCAN": 10, "r²SCAN": 9}}}}, {"charge": 0, "net_spin_μB": 1, "structure_in_HSE06": {"point_group_within_0.04_Å": "1", "in_words": "One N has 1 Zr at 2.07 Å, 2 Hf at 2.13 to 2.15 Å and 1 Zr at 2.22 Å, and lies 0.17 Å from a site of O, which in the perfect crystal has 4 neighbours at a mean 2.19 Å. A site of O, which in the perfect crystal has 3 neighbours at a mean 2.10 Å, is empty, with 2 Zr at 2.13 to 2.25 Å and 1 Hf at 2.24 Å from its middle. The largest moments, in μB, are 0.31 on Zr, 0.18 on Hf and 0.16 on Zr.", "nearest_atoms_Å": ["N 0.35 1.09 -0.27", "Zr 1.49 -0.04 1.02", "Zr -1.23 -2.87 1.02", "Hf -0.86 -0.01 -1.63", "Hf 1.72 2.20 -1.50", "Zr -1.16 2.19 0.95"]}, "Bader_charges_and_volumes_in_HSE06": "N -1.81 e and 13.9 Å³", "elastic_dipole_eV": {"HSE06": [-1.6, -0.3, 3.3, -0.7, 2.2, 1.9], "DD-r²SCAN": [-1.2, -0.3, 3.7, -0.5, 2.1, 1.8], "r²SCAN": [-1.3, -0.3, 3.5, -0.6, 2.1, 1.7]}, "relaxation_volume_Å3": {"HSE06": 0.3, "DD-r²SCAN": 0.5, "r²SCAN": 0.4}, "slopes_of_the_formation_energy": {"meV_per_%_of_biaxial_strain": {"(0 0 1)": {"HSE06": 39, "DD-r²SCAN": 37, "r²SCAN": 38}}, "meV_per_%_of_strain_under_uniaxial_stress": {"[1 0 0]": {"HSE06": 20, "DD-r²SCAN": 17, "r²SCAN": 18}}}}, {"charge": -1, "net_spin_μB": 0, "structure_in_HSE06": {"point_group_within_0.1_Å": "1", "in_words": "One N has 2 Hf at 2.08 to 2.13 Å and 2 Zr at 2.10 to 2.21 Å, and lies on a site of O, which in the perfect crystal has 4 neighbours at a mean 2.19 Å. A site of O, which in the perfect crystal has 4 neighbours at a mean 2.19 Å, is empty, with 2 Hf at 2.09 to 2.21 Å, 1 Zr at 2.11 Å and 1 Zr at 2.29 Å from its middle.", "nearest_atoms_Å": ["N -0.08 -0.01 -1.22", "Hf 1.44 -0.94 -0.06", "Hf -1.13 1.35 -0.04", "Zr -1.44 -0.95 -2.52", "Zr 1.15 1.36 2.46", "Zr 1.11 1.33 -2.52", "Zr -1.51 -1.01 2.51"]}, "Bader_charges_and_volumes_in_HSE06": "N -1.79 e and 13.2 Å³", "elastic_dipole_eV": {"HSE06": [-1.1, 4.0, -0.2, -0.6, -0.9, 1.1], "DD-r²SCAN": [-0.6, 4.5, 0.1, -0.7, -0.9, 1.2], "r²SCAN": [-1.1, 4.0, -0.2, -0.6, -0.9, 1.1]}, "relaxation_volume_Å3": {"HSE06": 0.5, "DD-r²SCAN": 0.8, "r²SCAN": 0.5}, "relaxation_volume_with_the_Fermi_level_at_the_conduction_band_Å3": {"HSE06": -1.2, "DD-r²SCAN": -1.4, "r²SCAN": -1.6}, "slopes_of_the_formation_energy": {"meV_per_%_of_biaxial_strain": {"(0 0 1)": {"HSE06": -31, "DD-r²SCAN": -38, "r²SCAN": -31}}, "meV_per_%_of_strain_under_uniaxial_stress": {"[1 0 0]": {"HSE06": 22, "DD-r²SCAN": 20, "r²SCAN": 22}}}}], "levels": [{"transition": "(+1/0)", "notes": ["These charges' lowest forms are different centres, on unlike sites, along unlike axes or with their parts exchanged. So this level and its shifts hold only if the defect can move from one to the other."], "above_the_valence_band_eV": {"HSE06": 4.03, "DD-r²SCAN": 4.35, "r²SCAN": 3.21}, "growth_of_its_distance_from_the_valence_band_meV_per_GPa": {"HSE06": -7, "DD-r²SCAN": -7, "r²SCAN": -8}, "growth_of_its_distance_from_the_conduction_band_meV_per_GPa": {"HSE06": 18, "DD-r²SCAN": 21, "r²SCAN": 21}}, {"transition": "(0/-1)", "notes": ["These charges' lowest forms are different centres, on unlike sites, along unlike axes or with their parts exchanged. So this level and its shifts hold only if the defect can move from one to the other."], "above_the_valence_band_eV": {"HSE06": 4.09, "DD-r²SCAN": 4.53, "r²SCAN": 3.31}, "growth_of_its_distance_from_the_valence_band_meV_per_GPa": {"HSE06": 1, "DD-r²SCAN": 2, "r²SCAN": 0}, "growth_of_its_distance_from_the_conduction_band_meV_per_GPa": {"HSE06": 9, "DD-r²SCAN": 12, "r²SCAN": 13}}], "agreement_of_the_methods": "Each of the defect's volumes and slopes has 3 methods. Of the 13 that aren't close to zero, they agree on every sign, and their range is a median 16% of the largest size. They agree on the order of the charges' volumes.", "series_in_HSE06": {"hydrostatic_pressure": {"volume_change_%": [-1.5, 0.0, 1.5], "pressure_GPa": [3.38, 0.0, -3.06], "band_gap_eV": [5.668, 5.627, 5.598], "charge_+1": {"change_in_formation_energy_meV": [28, 0, -28], "the_same_at_the_conduction_band_meV": [69, 0, -57], "mean_distance_from_N_to_its_2_nearest_Hf_Å": [2.148, 2.162, 2.177], "mean_distance_from_an_empty_site_of_O_to_its_neighbours_Å": [2.309, 2.327, 2.345]}, "charge_0": {"change_in_formation_energy_meV": [6, 0, -5], "mean_distance_from_N_to_its_2_nearest_Zr_Å": [2.132, 2.146, 2.161], "mean_distance_from_an_empty_site_of_O_to_its_neighbours_Å": [2.189, 2.205, 2.221]}, "charge_-1": {"change_in_formation_energy_meV": [10, 0, -10], "mean_distance_from_N_to_its_2_nearest_Hf_Å": [2.095, 2.105, 2.117], "mean_distance_from_an_empty_site_of_O_to_its_neighbours_Å": [2.158, 2.174, 2.19]}, "(+1/0)_between_different_centres_above_the_valence_band_eV": [4.007, 4.029, 4.052], "(0/-1)_between_different_centres_above_the_valence_band_eV": [4.094, 4.089, 4.084]}, "biaxial_strain_on_(0 0 1)": {"strain_%": [-2.0, -1.0, 0.0, 1.0, 2.0], "stress_GPa": [-10.21, -4.89, 0.0, 4.36, 8.01], "volume_change_per_unit_strain": 1.42, "band_gap_eV": [5.648, 5.638, 5.627, 5.625, 5.643], "rise_of_the_valence_top_beyond_its_mean_slope_meV": [0, -1, 0, -4, -19], "charge_+1": {"change_in_formation_energy_meV": [-74, -36, 0, 31, 53], "the_same_at_the_conduction_band_meV": [-52, -25, 0, 29, 69], "mean_distance_from_N_to_its_2_nearest_Hf_Å": [2.132, 2.147, 2.162, 2.178, 2.196], "mean_distance_from_an_empty_site_of_O_to_its_neighbours_Å": [2.292, 2.309, 2.327, 2.345, 2.365]}, "charge_0": {"change_in_formation_energy_meV": [-95, -42, 0, 36, 71], "mean_distance_from_N_to_its_2_nearest_Zr_Å": [2.12, 2.132, 2.146, 2.161, 2.177], "mean_distance_from_an_empty_site_of_O_to_its_neighbours_Å": [2.177, 2.191, 2.205, 2.219, 2.233]}, "charge_-1": {"change_in_formation_energy_meV": [36, 26, 0, -32, -62], "mean_distance_from_N_to_its_2_nearest_Hf_Å": [2.089, 2.097, 2.105, 2.115, 2.123], "mean_distance_from_an_empty_site_of_O_to_its_neighbours_Å": [2.145, 2.159, 2.174, 2.189, 2.203]}, "(+1/0)_between_different_centres_above_the_valence_band_eV": [4.007, 4.022, 4.029, 4.034, 4.047], "(0/-1)_between_different_centres_above_the_valence_band_eV": [4.22, 4.158, 4.089, 4.021, 3.956], "notes": ["At +1% and +2%, the two levels of the charge 0 are in reverse order, so these forms give it no stable range there, though another of its centres might."]}, "uniaxial_stress_along_[1 0 0]": {"strain_%": [-1.0, 0.0, 1.0], "stress_GPa": [-3.24, 0.0, 2.98], "volume_change_per_unit_strain": 0.55, "band_gap_eV": [5.607, 5.627, 5.648], "charge_+1": {"change_in_formation_energy_meV": [-11, 0, 10], "the_same_at_the_conduction_band_meV": [-30, 0, 31], "mean_distance_from_N_to_its_2_nearest_Hf_Å": [2.154, 2.162, 2.171], "mean_distance_from_an_empty_site_of_O_to_its_neighbours_Å": [2.319, 2.327, 2.334]}, "charge_0": {"change_in_formation_energy_meV": [-20, 0, 21], "mean_distance_from_N_to_its_2_nearest_Zr_Å": [2.138, 2.146, 2.155], "mean_distance_from_an_empty_site_of_O_to_its_neighbours_Å": [2.199, 2.205, 2.21]}, "charge_-1": {"change_in_formation_energy_meV": [-25, 0, 20], "mean_distance_from_N_to_its_2_nearest_Hf_Å": [2.1, 2.105, 2.111], "mean_distance_from_an_empty_site_of_O_to_its_neighbours_Å": [2.168, 2.174, 2.18]}, "(+1/0)_between_different_centres_above_the_valence_band_eV": [4.019, 4.029, 4.04], "(0/-1)_between_different_centres_above_the_valence_band_eV": [4.085, 4.089, 4.089]}}, "run_times": ["HSE06 relaxation and search for lower states of the perfect supercell, in the DFT code (144 atoms): 38 s on one H100.", "HSE06 relaxation and search for lower states, in the DFT code, 3 runs (143 atoms): 42 to 47 s each on one H200.", "HSE06 relaxations and searches for lower states under strain of the perfect supercell, in the DFT code, 2 runs (144 atoms): 71 to 140 s each on one H200.", "HSE06 relaxations and searches for lower states under strain of the perfect supercell, in the DFT code (144 atoms): 72 s on one H100.", "HSE06 relaxations and searches for lower states under strain, in the DFT code, 3 runs (143 atoms): 230 to 315 s each on one H200.", "DD-r²SCAN relaxation and search for lower states of the perfect supercell, in the DFT code (144 atoms): 51 s on one H100.", "DD-r²SCAN relaxation and search for lower states, in the DFT code, 3 runs (143 atoms): 48 to 72 s each on one H200.", "r²SCAN relaxation and search for lower states of the perfect supercell, in the DFT code (144 atoms): 185 s on 8 vCPUs (AMD EPYC).", "r²SCAN relaxation and search for lower states, in the DFT code, 3 runs (143 atoms): 351 to 917 s each on 8 vCPUs (AMD EPYC)."]}